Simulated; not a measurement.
{"formula": "Sc6AuGa3", "space_group": "P2_1/m", "property": "Bader charges", "method": {"name": "r²SCAN, with Bader's analysis of the density", "program": "our DFT code", "known_error": "In our tests on over 100 crystals, our DFT code's and VASP's mean charges of an element differed by 0.01 e in the median, and by about 0.3 e at most, in perchlorates, where our DFT code's match a calculation with all the electrons."}, "notes": ["Sites are numbered by element in the order of the structure's list, and are given only where an element's atoms differ by 0.05 e or more.", "A Bader charge is not an oxidation state: in a salt it's usually smaller, and in an alloy it also counts how the atoms share the space.", "Our own script averages the atoms' charges, and gives any maximum of the density on a bond between two like atoms of a non-metal or metalloid to those atoms.", "Electrons between the atoms, as in an electride, count as an atom's unless the density has a maximum there.", "The values leave out spin–orbit coupling."], "caution": "The crystal's structure or ground state is in some doubt; see the notes after the results.", "values": {"mean_charges_e": {"Sc": 1.37, "Au": -2.7, "Ga": -1.85}, "charges_of_unlike_sites_e": {"Sc1": 1.37, "Sc2": 1.46, "Sc3": 1.25, "Sc4": 1.29, "Sc5": 1.48, "Sc6": 1.39, "Ga1": -1.83, "Ga2": -2.22, "Ga3": -1.49}, "mean_basin_volumes_Å3": {"Sc": 13.0, "Au": 35.4, "Ga": 29.8}}, "structure": {"cell": {"a": 8.877, "b": 4.681, "c": 10.265, "beta": 108.12}, "sites": [["Sc", "2e", 0.0371, 0.25, 0.4051], ["Sc", "2e", 0.2397, 0.25, 0.0031], ["Sc", "2e", 0.3756, 0.25, 0.3373], ["Sc", "2e", 0.3857, 0.25, 0.6288], ["Sc", "2e", 0.6339, 0.25, 0.1642], ["Sc", "2e", 0.8616, 0.25, 0.8054], ["Au", "2e", 0.5968, 0.25, 0.8782], ["Ga", "2e", 0.1303, 0.25, 0.7163], ["Ga", "2e", 0.7122, 0.25, 0.5152], ["Ga", "2e", 0.9574, 0.25, 0.1081]], "relaxed_in": "r²SCAN", "starting_structure": "a guess, made by putting other elements into a known structure and scaling its cell"}, "ground_state": {"method": "r²SCAN", "program": "our DFT code", "energy_above_hull_meV_per_atom": 95, "magnetic_order": "antiferromagnetic", "kind_of_order_is_decided_in_this_method": false}, "notes_on_the_results": {"notes": ["The remaining notes are on the crystal's structure and ground state.", "The crystal's relaxation moved far from the starting structure.", "The magnetic order is undecided, since the lowest states are too close to rank with confidence. DFT often gives a metal weak moments that the real one lacks, so this one's may not be real."]}, "run_times": {"this_property": ["Our DFT code, r²SCAN single point with Bader charges (40 atoms, 120 k-points, spin-polarised): 5.8 min on 16 vCPUs (Intel Xeon)."]}}